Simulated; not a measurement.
{"formula": "Sc3NiAl2C", "space_group": "Fd-3m", "property": "magnetic ground state among collinear orders", "method": {"name": "r²SCAN", "program": "dft", "known_error": "On metals with no moment on V to Ni or in an f shell in our tests, it told rightly whether a magnet has a net moment or is an antiferromagnet in 4 of 7, gave moments to 7 of 18 that have no magnetic order, and made weak magnets' moments several times too large. Its competing phases and elements may have used any of our builds. Put on one zero, their energies agreed within 0.13 meV per atom in nine of ten, but about one magnetic run in fifty ended in another state."}, "notes": ["The polarisation is averaged over about 0.1 eV."], "caution": "Some of these results are doubtful; see the notes after them.", "values": {"magnetic_order": "ferromagnetic", "kind_of_order_is_decided_in_this_method": false, "net_moment_μB_per_formula_unit": 0.21, "magnetisation_T": 0.022, "spin_polarisation_at_fermi_level_percent": 13, "list_of_orders": [{"order": "parallel spins", "energy_meV_per_magnetic_atom": -3.5}, {"order": "no moments", "energy_meV_per_magnetic_atom": 0}]}, "structure": {"origin_choice": 2, "cell": {"a": 12.086}, "sites": [["Sc", "48f", 0.4269, 0.125, 0.125], ["Ni", "16c", 0, 0, 0], ["Al", "32e", 0.2028, 0.2028, 0.2028], ["C", "16d", 0.5, 0.5, 0.5]], "relaxed_in": "r²SCAN", "starting_structure": "a guess, made by putting other elements into another crystal's structure, and relaxing or resizing it with learned potentials"}, "ground_state": {"method": "r²SCAN", "program": "dft", "energy_above_hull_meV_per_atom": 0}, "notes_on_the_results": {"notes": ["By their coarse meshes of k-points, the list's energies can be several meV off.", "The magnetic order is undecided, since the lowest states are too close to rank with confidence. The values are for one of them. The moment lies between the atoms. DFT often gives a metal weak moments that the real one lacks, so this one's may not be real.", "No state is clearly lower than this one, of those found from nine collinear starts. The list's distances and energies, per Sc, are from rougher runs with fewer k-points, on the structure relaxed from parallel spins. With the full k-points, and relaxed only where that promised a gain, the best other state lies 3.5 meV per Sc higher. One rougher run, whose opposed spins are slight within the atomic spheres, ended 1.6 meV per Sc above parallel spins, and isn't counted among the other states."]}}